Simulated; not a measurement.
{"material": "amorphous Si₄₇Y₃₈Mg₁₅ oxide", "family": "silicate, aluminate and oxynitride glasses", "design": {"Al": 0, "Mg": 15, "Sr": 0, "La": 0, "Y": 38, "Sc": 0, "Ta": 0, "Ti": 0, "nitrogen": 0}, "nominal_atomic_percent": {"Si": 17.67, "Y": 14.29, "Mg": 5.64, "O": 62.41}, "method": "One small cell of this glass, which a learned potential quenched from the melt. r²SCAN in the DFT code relaxed the atoms without spin, in a cell whose volume the potential had set, and HSE06 was run on the result. A gap lies between a cell's highest filled and lowest empty levels at Γ, so tail and defect states count. The formation energy is from the elements' crystals and O₂ and N₂ molecules, with no correction. The quench is many orders of magnitude faster than any real melt's, and the glass has no hydrogen or pores, so a deposited film may be denser or lighter. This composition may crystallise or unmix when it is really melted.", "check_against_measurements": "None of these values has been checked against measurements.", "atoms_in_the_cell": {"Mg": 4, "O": 50, "Si": 14, "Y": 12}, "shows_crystalline_order": false, "formation_energy_ev_per_atom": -3.287, "r2scan_gap_ev": 4.382, "hse06_gap_ev": 5.432, "relaxation": {"converged": true, "steps": 5, "energy_change_ev": -0.084, "largest_force_left_ev_per_angstrom": 0.064}, "structure_from_the_learned_potential": {"cubic_cell_side_angstrom": 10.209, "positions_angstrom": {"Mg": [[3.811, 5.525, 8.374], [1.078, 5.573, 2.973], [3.481, 4.843, 5.491], [7.861, 0.173, 0.031]], "O": [[3.598, 3.739, 7.098], [9.881, 5.584, 9.857], [9.161, 5.497, 2.544], [0.978, 7.276, 3.954], [4.644, 4.137, 4.13], [8.816, 6.28, 5.137], [9.762, 7.924, 1.664], [6.945, 6.225, 3.436], [7.786, 3.698, 8.54], [7.891, 2.136, 0.622], [2.556, 8.616, 5.862], [4.016, 7.078, 9.822], [1.516, 1.538, 1.324], [2.16, 2.039, 3.879], [5.095, 8.632, 5.184], [5.646, 0.16, 0.65], [0.824, 3.372, 9.508], [9.495, 1.902, 7.59], [3.982, 6.452, 6.541], [5.391, 4.497, 9.053], [9.88, 0.085, 0.261], [7.354, 5.195, 0.358], [4.774, 0.415, 3.176], [10.033, 1.05, 5.111], [1.172, 9.623, 2.653], [7.389, 0.4, 4.603], [9.716, 7.603, 7.897], [4.549, 5.792, 1.963], [8.037, 3.77, 4.228], [0.087, 4.61, 7.211], [7.269, 6.308, 8.103], [5.811, 3.293, 2.056], [1.597, 4.87, 4.92], [4.404, 1.402, 5.884], [0.729, 3.726, 2.378], [2.05, 1.656, 6.974], [9.275, 0.94, 2.629], [1.93, 9.46, 9.379], [7.006, 2.302, 6.411], [9.221, 8.961, 4.03], [4.63, 8.875, 7.6], [7.152, 1.07, 8.568], [7.495, 8.611, 6.873], [6.703, 8.757, 2.454], [4.231, 1.464, 8.567], [1.83, 5.894, 8.538], [2.088, 6.697, 1.424], [3.277, 3.476, 1.866], [4.149, 8.48, 1.709], [7.837, 8.373, 9.633]], "Si": [[0.316, 0.472, 1.682], [8.253, 5.332, 3.919], [4.022, 8.055, 6.308], [0.611, 4.801, 8.742], [0.215, 8.331, 3.069], [1.957, 2.714, 2.434], [8.099, 7.75, 8.128], [4.591, 4.247, 2.512], [3.668, 6.935, 1.191], [5.364, 9.59, 2.096], [3.621, 2.131, 7.18], [8.956, 0.405, 4.166], [6.918, 5.017, 9.014], [7.948, 2.28, 7.723]], "Y": [[6.131, 0.162, 6.759], [4.008, 9.386, 9.545], [7.172, 8.028, 4.67], [7.751, 7.027, 1.401], [0.762, 7.624, 9.884], [0.951, 1.236, 8.908], [6.276, 2.475, 4.285], [0.618, 2.939, 5.739], [5.882, 2.459, 10.189], [0.619, 6.567, 6.11], [3.044, 0.13, 4.521], [9.178, 3.808, 0.932]]}}, "structure_relaxed_by_dft": {"cubic_cell_side_angstrom": 10.209, "positions_angstrom": {"Mg": [[3.835, 5.54, 8.364], [1.067, 5.557, 2.963], [3.483, 4.862, 5.493], [7.887, 0.173, 0.035]], "O": [[3.633, 3.754, 7.085], [9.89, 5.57, 9.828], [9.162, 5.514, 2.553], [0.972, 7.258, 3.936], [4.654, 4.154, 4.139], [8.812, 6.261, 5.144], [9.76, 7.921, 1.637], [6.942, 6.218, 3.451], [7.779, 3.669, 8.573], [7.875, 2.119, 0.631], [2.55, 8.635, 5.864], [4.034, 7.078, 9.829], [1.524, 1.537, 1.344], [2.126, 2.066, 3.905], [5.069, 8.651, 5.163], [5.637, 0.17, 0.666], [0.852, 3.357, 9.49], [9.497, 1.886, 7.63], [3.971, 6.476, 6.536], [5.397, 4.504, 9.059], [9.899, 0.111, 0.263], [7.355, 5.184, 0.358], [4.761, 0.445, 3.165], [9.999, 1.027, 5.139], [1.168, 9.603, 2.655], [7.374, 0.394, 4.574], [9.72, 7.612, 7.899], [4.547, 5.802, 1.972], [8.042, 3.772, 4.22], [0.114, 4.599, 7.2], [7.292, 6.292, 8.103], [5.785, 3.306, 2.06], [1.596, 4.878, 4.913], [4.43, 1.421, 5.879], [0.684, 3.714, 2.39], [2.066, 1.678, 6.952], [9.289, 0.932, 2.646], [1.952, 9.436, 9.363], [7.033, 2.3, 6.41], [9.209, 8.933, 4.024], [4.628, 8.889, 7.585], [7.148, 1.042, 8.561], [7.492, 8.591, 6.876], [6.673, 8.742, 2.462], [4.219, 1.48, 8.56], [1.85, 5.886, 8.54], [2.098, 6.682, 1.424], [3.234, 3.532, 1.911], [4.129, 8.493, 1.708], [7.831, 8.371, 9.633]], "Si": [[0.325, 0.471, 1.695], [8.25, 5.336, 3.916], [4.012, 8.073, 6.296], [0.632, 4.789, 8.734], [0.21, 8.311, 3.057], [1.93, 2.725, 2.447], [8.106, 7.74, 8.133], [4.577, 4.263, 2.526], [3.671, 6.941, 1.194], [5.349, 9.598, 2.1], [3.633, 2.152, 7.171], [8.955, 0.379, 4.174], [6.925, 5.01, 9.011], [7.945, 2.263, 7.742]], "Y": [[6.15, 0.16, 6.742], [4.023, 9.381, 9.534], [7.151, 8.012, 4.678], [7.739, 7.017, 1.411], [0.789, 7.592, 9.861], [0.969, 1.224, 8.889], [6.275, 2.504, 4.282], [0.602, 2.939, 5.725], [5.885, 2.453, 10.205], [0.621, 6.563, 6.098], [3.053, 0.164, 4.538], [9.178, 3.819, 0.909]]}}, "run_times": ["a learned potential's quench at 7 K/ps in LAMMPS, 4 melts to a run, 4 runs (399 to 402 atoms): 3,984 to 4,621 s each on 4 vCPUs (AMD EPYC).", "a learned potential's quench of 6 small cells in LAMMPS (80 atoms): 334 s on 4 vCPUs (AMD EPYC).", "r²SCAN relaxation, 6 runs (77 to 82 atoms): 17 to 51 s each on 16 vCPUs (AMD EPYC, Intel Xeon).", "r²SCAN single point, 6 runs (77 to 82 atoms): 5 to 11 s each on 16 vCPUs (AMD EPYC, Intel Xeon).", "HSE06 single point, 6 runs (77 to 82 atoms): 15 to 22 s each on 16 vCPUs (AMD EPYC, Intel Xeon)."]}